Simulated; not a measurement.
{"title": "Electromigration barriers: the Os antisite with a vacancy in OsSi", "crystal": {"formula": "OsSi", "structure": "CsCl type", "space group": "Pm-3m (221)", "r²SCAN conventional cell's edges in Å, and its angles": [2.936, 2.936, 2.936, 90.0, 90.0, 90.0]}, "method": "Plane-wave PAW DFT in our DFT code, in a periodic cell of 108 sites, at the perfect crystal's lattice at 0 K, with no spin–orbit coupling or zero-point energy. The learned potential PET-MAD proposed the starting structures, and gives none of the values. Structures and vibrations are r²SCAN's, without spin, with 0.25 eV of Gaussian smearing and k-points about 0.25 Å⁻¹ apart. Energies are single points on an interpolated mesh that is three times as fine, extrapolated from 0.15 eV of smearing to none, each with a search for lower electronic and magnetic states at 0.36 Å⁻¹. PBEsol and RPBE take those structures, scaled to their own volumes of the crystal. The smooth cutoff's middle is 540 eV in r²SCAN and 360 eV in the others. Each energy is corrected to zero pressure, by r²SCAN's stress and bulk modulus. The vibrations of form 2, form 3 and the saddle of hop 1 were run separately, in 18 minutes on an H100, and aren't among its listed runs.", "lab_check": "This method missed its lab check. The main method differed from the measured values of 12 energies of vacancies' formation and migration by 12% on average; 5 elements' activation energies of self-diffusion by 3% on average; 5 elements' diffusion coefficients at high temperatures by a factor of 6.9 on average (all too low); 7 tracers' activation energies in compounds by 27% on average (5 too high); and 4 tracers' diffusion coefficients in compounds by a factor of 110 on average (all too low). Those are in Al, Co, Cu, Mo, MoSi2, Ni2Si, Ni3Al, NiAl, TiAl and W, and we found no firm value for Ru, Rh or Ir. Only the compounds' tracers were outside our limits. Compounds were taken as exactly stoichiometric, though a slight excess of one element can move their energies by more than these misses.", "our_tests": "In r²SCAN, in five or six crystals of high symmetry, cells of over twice the size moved 24 single defects' formation energies by 2% on average (0.13 eV at most), and 10 vacancies' barriers by 2% (0.08 eV). One of those cells' 9 searches for an interstitial missed its lowest form, by 0.2 eV. Denser k-points moved such energies by under 1% on average, and prefactors by up to threefold. A second search, on another potential, repeated 20 of 20 defects' barriers, and VASP's single points differed on 13 by under 1% on average (0.04 eV at most). A search can still miss a lower form or route. ", "about": "As this defect travels it carries 1 Os atom with it and 2 Si atoms the other way. A migration barrier is the highest saddle of the lowest route found on which the defect advances without end, over the lowest form that has the same atoms, which needn't lie on that route. How much it carries depends on its number too, so the activation energy adds its formation energy, with atoms taken from or given to the bulk. That is an effective energy at 300 °C, with the chemical potentials that the bulk's single defects set at the exact composition. Rates are from classical harmonic transition-state theory, with the forms in equilibrium with each other, and are poor for barriers under about 0.15 eV. All methods use r²SCAN's vibrations of all the free atoms, in which any mode under 1.0 THz counts as that, but for a saddle's unstable one. Diffusion is that of a walk on the listed hops. A hop with no prefactor of its own takes that of r²SCAN's limiting one, and a form with no vibrations of its own takes the entropy of r²SCAN's lowest. The walk's count of parallel paths can be threefold off. The temperatures stand for a working chip, an accelerated test and the hottest step in making its wiring, at zero pressure. The current's force isn't calculated here. Lengths are in Å, volumes in Å³, charges in e and moments in μB. Bader charges are rough, and are left out where the program found their basins unstable.", "search": {"about": "The potential tried hops of near atoms of either element into an empty site, and of two in a chain where one alone fell back. The defect had to stay within about 5 Å across, with at most three further misplaced atoms or empty sites. It sought no saddle over 7 eV. r²SCAN screened the likely hops by single points, and refined the lowest routes by climbing-image elastic bands.", "on the potential": {"forms": 33, "elastic bands": 29}, "in r²SCAN": {"single points": 9, "relaxations": 4, "elastic bands": 2}}, "effective formation energy of its lowest form, eV": {"r²SCAN": 4.91, "PBEsol": 4.86, "RPBE": 4.51, "spread": "0.40 eV, or 8% of their mean size"}, "binding energy of form 1 against its parts far apart (Si vacancy and Os on Si's site), in eV, positive if bound": {"r²SCAN": 0.42, "PBEsol": 0.3, "RPBE": 0.32}, "supercell": [[8.8077, 8.8077, 0.0], [8.8077, 0.0, 8.8077], [8.8077, 0.0, -8.8077]], "perfect crystal, in r²SCAN": {"Si": {"mean Bader charge": 1.09, "mean Bader volume": 8.5}, "Os": {"mean Bader charge": -1.09, "mean Bader volume": 16.8}}, "forms, with energies over each method's lowest": [{"form": 1, "energy, eV": {"r²SCAN": 0.0, "PBEsol": 0.0, "RPBE": 0.0}, "in r²SCAN": {"parts": [{"part": "Si vacancy", "neighbours": {"Os": "4 at 2.59, 4 at 2.62, 1 at 2.83", "Si": "1 at 2.83, 4 at 2.86"}, "neighbours in the perfect cell": {"Os": "8 at 2.54", "Si": "6 at 2.94"}, "neighbours' mean Bader charges": {"Os": -0.94, "Si": 1.03}}, {"part": "Os on Si's site", "neighbours": {"Os": "4 at 2.55, 4 at 2.64", "Si": "4 at 2.92, 1 at 3.03"}, "Bader charge": 0.11, "Bader volume": 14.1, "moment": 1.27}], "the parts' distances from each other, from an antisite's lattice site": [2.94], "structure": {"elements, in order": "Si52Os55", "positions": [[4.408, 1.4679, -1.3876], [13.2156, 1.4679, -4.4841], [13.2157, 4.3234, -7.3397], [7.3317, 1.468, -4.3994], [7.3332, 1.4679, -1.4585], [7.2362, 1.4679, 1.468], [7.3331, 1.468, 4.3945], [16.1395, 1.4679, -1.4723], [7.3277, 4.3796, -1.4437], [7.3332, 4.3944, 1.468], [16.1355, 4.3797, -4.4279], [16.1394, 7.3353, -7.3397], [10.2776, 1.4678, -4.4201], [10.2777, 1.468, -1.4655], [10.2669, 1.4679, 1.468], [10.2775, 1.468, 4.4015], [10.2778, 1.4679, 7.3561], [10.2909, 4.4001, -4.4075], [10.2766, 4.4007, -1.4647], [10.2776, 4.4015, 1.468], [10.2766, 4.4006, 4.4007], [19.0984, 4.4002, -1.4642], [10.2908, 7.3434, -1.4643], [10.2776, 7.356, 1.4681], [19.0986, 7.3434, -4.4075], [13.2092, 1.468, -1.4716], [13.2079, 1.468, 1.4679], [13.2091, 1.468, 4.4075], [13.2301, 4.4174, -4.3903], [13.2058, 4.395, -1.459], [13.2092, 4.4075, 1.468], [13.2059, 4.3949, 4.3949], [13.23, 4.4174, 7.3262], [13.2058, 7.3486, -4.4127], [13.2301, 7.3262, -1.4815], [13.2156, 7.42, 1.4681], [13.2301, 7.3262, 4.4175], [22.0135, 7.3487, -1.459], [16.1608, 1.4679, 1.468], [16.1384, 4.4154, -1.4795], [16.1395, 4.4082, 1.468], [16.1385, 4.4155, 4.4154], [16.1384, 7.3283, -4.3923], [16.1354, 7.3638, -1.4437], [16.1408, 7.3491, 1.468], [16.1355, 7.364, 4.3797], [16.1384, 7.3281, 7.3282], [19.0854, 4.3875, 1.4681], [19.0843, 7.343, -1.4647], [19.0852, 7.3421, 1.468], [19.0843, 7.3429, 4.4006], [22.0168, 7.3361, 1.468], [-0.0371, -0.0147, -0.0147], [2.9498, 0.0021, -2.9533], [2.9224, -0.06, -0.0597], [2.9226, -0.06, 2.996], [2.9225, 2.9958, -0.0599], [5.8627, 0.002, -5.8738], [5.8723, 0.0056, -2.9483], [5.8928, -0.0312, -0.0312], [5.893, -0.0311, 2.9669], [5.8722, 0.0058, 5.8839], [5.8723, 2.9302, -2.9481], [5.8929, 2.967, -0.031], [5.8929, 2.967, 2.9671], [5.8725, 5.8841, 0.0056], [8.771, -0.0148, -5.8571], [8.81, -0.0018, -2.933], [8.8146, 0.0074, 0.0075], [8.8148, 0.0073, 2.9287], [8.81, -0.0019, 5.8691], [8.7708, 2.9506, -5.857], [8.8101, 2.9378, -2.9331], [8.8147, 2.9286, 0.0073], [8.8147, 2.9285, 2.9285], [8.8101, 2.9377, 5.869], [8.8087, 5.8718, -2.9359], [8.8103, 5.869, -0.0018], [8.8098, 5.8689, 2.9378], [11.7574, 0.002, -2.9181], [11.7416, 0.0074, 0.0075], [11.7418, 0.0073, 2.9287], [11.7303, 2.9957, -5.8117], [11.7576, 2.9338, -2.9182], [11.7417, 2.9287, 0.0073], [11.7417, 2.9286, 2.9286], [11.7575, 2.9339, 5.8542], [11.7573, 5.8894, -5.8738], [11.7418, 5.8718, -2.9359], [11.7578, 5.8542, 0.0019], [11.7572, 5.854, 2.9338], [11.7418, 5.8718, 5.8719], [14.6702, 0.0018, 0.0017], [14.6801, 2.9303, -2.9235], [14.6703, 2.934, 0.002], [14.6703, 2.9341, 2.9341], [14.6797, 5.8841, -5.8775], [14.6781, 5.8718, -2.9358], [14.6802, 5.8594, 0.0058], [14.6797, 5.8596, 2.9303], [14.6781, 5.8718, 5.8718], [17.5784, 2.9505, -0.0147], [17.6163, 5.8718, -2.9359], [17.6179, 5.8745, -0.0018], [17.6175, 5.8746, 2.9377], [20.5654, 5.8894, 0.0022], [10.3783, 1.4679, -7.3398]]}}}, {"form": 2, "energy, eV": {"r²SCAN": 0.19, "PBEsol": 0.13, "RPBE": 0.15}, "in r²SCAN": {"parts": ["Si vacancy", {"part": "Os on Si's site", "moment": 1.18}], "the parts' distances from each other, from an antisite's lattice site": [5.09], "its vibrations' entropy over form 1's, with thermal expansion, in k": 2.1, "its share of these defects at 300 °C": 0.15}}, {"form": 3, "energy, eV": {"r²SCAN": 0.2, "PBEsol": 0.17, "RPBE": 0.17}, "in r²SCAN": {"parts": ["Si vacancy", {"part": "Os on Si's site", "moment": 1.24}], "the parts' distances from each other, from an antisite's lattice site": [4.15], "its vibrations' entropy over form 1's, with thermal expansion, in k": 2.2, "its share of these defects at 300 °C": 0.21}}, {"form": 4, "energy, eV": {"r²SCAN": 0.94, "PBEsol": 0.6, "RPBE": 0.61}, "in r²SCAN": {"parts": ["Os vacancy", "Os on Si's site", "Os on Si's site"], "the parts' distances from each other, from an antisite's lattice site": [2.54, 2.54, 4.15], "other atoms far off any site, with that distance": [["Os", 0.72], ["Os", 0.72]]}}], "hops, with energies likewise": [{"hop": 1, "from form": 3, "to form": 1, "moves": ["Si goes 2.75 Å along about ⟨001⟩, from Si's site to Si's site"], "saddle, eV": {"r²SCAN": 1.77, "PBEsol": 1.68, "RPBE": 1.49}, "r²SCAN Vineyard prefactor from form 1, THz": 1.8}, {"hop": 2, "from form": 3, "to form": 4, "moves": ["Os goes 1.89 Å along about ⟨11-1⟩, from Os's site to Si's site"], "saddle, eV": {"r²SCAN": 2.01, "PBEsol": 1.63, "RPBE": 1.54}, "r²SCAN Vineyard prefactor from form 1, THz": 12.0}], "directions": {"in any direction": {"the hops in one period of r²SCAN's route, each in some orientation and sense": [2, 2, 1, 1, 1, 1], "limiting hop": {"r²SCAN": 2, "PBEsol": 1, "RPBE": 2}, "migration barrier, eV": {"r²SCAN": 2.01, "PBEsol": 1.68, "RPBE": 1.54, "spread": "0.47 eV, or 27% of their mean size"}, "activation energy, with its formation, eV": {"r²SCAN": 6.92, "PBEsol": 6.54, "RPBE": 6.05, "spread": "0.86 eV, or 13% of their mean size"}, "r²SCAN migration volume": 1.9, "rates": {"r²SCAN unstable mode, i THz": 3.3, "r²SCAN Vineyard prefactor from form 1, in the fixed cell, THz": 12.0, "prefactor with thermal expansion, as used, THz": 41.0, "prefactor in a method with another limiting hop or lowest form, from r²SCAN's vibrations of those, with thermal expansion, as used, THz": {"PBEsol": 81.0}, "log10 of the passages over one such saddle each way, per second, over the number of defects in the lowest form": {"100 °C": {"r²SCAN": -13.5, "PBEsol": -8.8, "RPBE": -7.2, "spread": 6.3}, "300 °C": {"r²SCAN": -4.1, "PBEsol": -0.9, "RPBE": 0.0, "spread": 4.1}, "400 °C": {"r²SCAN": -1.4, "PBEsol": 1.3, "RPBE": 2.1, "spread": 3.5}}}, "log10 of the defect's own diffusion coefficient at 300 °C, in cm²/s": {"r²SCAN": -19.5, "PBEsol": -16.9, "RPBE": -15.6}, "limiting saddle, in r²SCAN": {"moving atoms": [{"element": "Os", "off the straight line": 0.22, "neighbours": {"Si": "1 at 2.41, 1 at 2.43, 1 at 2.55, 1 at 2.59", "Os": "1 at 2.52, 1 at 2.55, 1 at 2.65, 1 at 2.77"}, "Bader charge": -0.63, "Bader volume": 17.2}], "structure": {"elements, in order": "Si52Os55", "positions": [[4.3876, 1.4596, 1.449], [13.2159, 1.4659, -4.375], [13.2278, 4.433, -7.3345], [7.3411, 1.4536, -4.397], [7.259, 1.4833, -1.4627], [7.3419, 1.4756, 1.4726], [7.3414, 1.456, 4.4136], [16.1132, 1.4582, -1.4658], [7.3467, 4.3946, -1.4533], [7.3367, 4.3993, 1.4324], [16.1504, 4.4077, -4.4257], [16.131, 7.3252, -7.3288], [10.2519, 1.4812, -4.4291], [10.2643, 1.471, -1.4724], [10.2747, 1.4667, 1.4615], [10.274, 1.4615, 4.3776], [10.1675, 1.5115, 7.3372], [10.2745, 4.3865, -4.404], [10.2606, 4.442, -1.4731], [10.2677, 4.4303, 1.4741], [10.3085, 4.3683, 4.4407], [19.0833, 4.4283, -1.4558], [10.5045, 7.646, -1.2846], [10.3239, 7.4136, 1.4485], [19.0756, 7.3256, -4.3796], [13.1979, 1.4704, -1.4579], [13.2031, 1.4687, 1.4619], [13.2348, 1.4884, 4.4575], [13.19, 4.3915, -4.4067], [13.21, 4.4001, -1.4791], [13.2143, 4.4172, 1.4823], [13.1966, 4.3799, 4.4172], [13.2686, 4.3385, 7.309], [13.2086, 7.333, -4.4412], [13.2587, 7.273, -1.4996], [13.1934, 7.3764, 1.4769], [13.2293, 7.3105, 4.4366], [22.0066, 7.349, -1.4526], [16.1776, 1.4905, 1.4969], [16.1558, 4.3939, -1.4569], [16.1459, 4.3933, 1.4763], [16.1626, 4.3808, 4.4173], [16.1331, 7.3726, -4.3849], [16.142, 7.3488, -1.4611], [16.1416, 7.3417, 1.4768], [16.1432, 7.3329, 4.4078], [16.1522, 7.3058, 7.314], [19.0637, 4.3668, 1.4916], [19.0787, 7.3561, -1.458], [19.0852, 7.3529, 1.4537], [19.038, 7.2964, 4.3824], [22.004, 7.3562, 1.4512], [-0.1747, -0.0284, -0.0177], [2.8906, -0.0687, -3.1778], [3.5044, 0.5777, -0.8197], [2.9765, -0.0417, 3.1026], [2.9716, 3.1655, 0.0245], [5.8783, -0.0048, -5.8604], [5.8573, 0.0078, -2.9157], [5.9264, -0.0002, 0.0925], [5.8812, 0.0026, 2.9784], [5.8694, 0.0088, 5.8959], [5.9169, 2.9723, -2.978], [5.9186, 2.966, 0.0292], [5.8493, 2.9202, 2.9375], [5.8568, 5.8867, -0.0042], [8.8088, 0.0204, -5.8634], [8.7975, -0.0061, -2.9296], [8.8048, -0.0198, -0.0046], [8.8081, 0.0161, 2.9342], [8.8064, -0.0063, 5.8755], [8.7772, 2.9626, -5.8502], [8.8308, 2.9134, -2.9105], [8.8459, 2.9144, 0.0078], [8.7965, 2.9472, 2.9421], [8.8011, 2.9311, 5.8765], [8.7836, 5.8486, -2.958], [8.8006, 5.8565, 0.0054], [8.8188, 5.8971, 2.9331], [11.7404, -0.0288, -2.8848], [11.7064, 0.0883, -0.0254], [11.7503, -0.0125, 2.8328], [11.7241, 2.9135, -5.8533], [11.7488, 2.9157, -2.9199], [11.7627, 3.0102, 0.0127], [11.7294, 2.9234, 2.944], [11.7432, 2.8758, 5.9207], [11.7429, 5.8466, -5.8742], [11.7367, 5.8472, -2.9317], [11.7362, 5.9553, 0.0135], [11.7409, 5.8471, 2.9478], [11.7379, 5.8355, 5.882], [14.604, 0.0033, 0.0125], [14.6832, 2.9402, -2.9402], [14.6937, 2.9394, -0.0109], [14.6464, 2.9195, 2.9106], [14.6776, 5.8665, -5.8743], [14.6748, 5.8707, -2.9385], [14.6629, 5.8704, -0.0049], [14.6838, 5.8634, 2.9368], [14.657, 5.8894, 5.8821], [17.6288, 2.9204, 0.0112], [17.6106, 5.8646, -2.9327], [17.5983, 5.8526, -0.0001], [17.6209, 5.8938, 2.9142], [20.5365, 5.987, -0.0036], [10.693, 1.0759, -7.7201]]}}}}, "for reference, copper's vacancy, calculated alike": {"migration barrier, eV": {"r²SCAN": 0.81, "PBEsol": 0.82, "RPBE": 0.69}, "activation energy, with its formation, eV": {"r²SCAN": 1.96, "PBEsol": 2.07, "RPBE": 1.68}}, "doubts": ["Some of these results are doubtful; see the notes after them."], "notes_on_the_results": {"doubts": ["The search found other magnetic states, lower by up to 0.28 eV in r²SCAN, 0.07 eV in PBEsol and 0.10 eV in RPBE. Their energies are used, but their structures weren't relaxed again. r²SCAN tends to overstate metals' magnetism.", "Among the single defects, which set the chemical potentials: The search found other magnetic states, lower by up to 0.09 eV in r²SCAN. Their energies are used, but their structures weren't relaxed again. r²SCAN tends to overstate metals' magnetism."]}, "run_times": ["r²SCAN relaxation of the crystal, and its stresses in each functional, in our DFT code (2 atoms): 31 s on 16 vCPUs (AMD EPYC).", "r²SCAN relaxation in our DFT code, 5 runs (107 to 108 atoms): 14 to 110 s each on 16 vCPUs (AMD EPYC).", "r²SCAN single point, with a search for lower electronic states, in our DFT code (108 atoms): 430 s on 16 vCPUs (AMD EPYC).", "PBEsol single point, with a search for lower electronic states, in our DFT code (108 atoms): 154 s on 16 vCPUs (AMD EPYC).", "RPBE single point, with a search for lower electronic states, in our DFT code (108 atoms): 159 s on 16 vCPUs (AMD EPYC).", "r²SCAN vibrations in our DFT code, 4 runs (107 to 108 atoms): 14 to 778 s each on one H200.", "search for forms and paths on a learned potential (107 atoms): 475 s on 16 vCPUs (AMD EPYC).", "r²SCAN single points on proposed structures in our DFT code, 2 runs (107 atoms): 119 to 235 s each on 16 vCPUs (AMD EPYC).", "r²SCAN climbing-image elastic band in our DFT code, 2 runs (107 atoms): 38 to 58 s each on one H200.", "r²SCAN single point, with a search for lower electronic states, in our DFT code, 6 runs (107 atoms): 28 to 38 s each on one H200.", "PBEsol single point, with a search for lower electronic states, in our DFT code, 6 runs (107 atoms): 13 to 25 s each on one H200.", "RPBE single point, with a search for lower electronic states, in our DFT code, 6 runs (107 atoms): 14 to 24 s each on one H200."]}